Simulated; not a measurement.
{"material": "C2/c Ta₂O₅(100) on Fm-3m HfO₂(110)", "family": "junctions of semiconductors and insulators", "design": {"substrate": "HfO2 Fm-3m", "film": "Ta2O5", "fit": 1}, "method": "One abrupt interface between two stoichiometric slabs in vacuum, at 0 K, with the film strained to the substrate. Indices are on the axes of each space group's standard setting. Each crystal was relaxed beforehand in r²SCAN+rVV10 in VASP. The learned potential PET-MAD ranked its faces and endings, and with D3 chose the arrangement, and but for magnetic metals and some other magnets set the film's thinning and inner displacements and each slab's far face, which DFT holds as they are. r²SCAN+rVV10 in our DFT code (PAW, 480 eV, dipole correction) relaxed up to 6 Å on each side of the interface, and the same atoms of each slab alone, for up to three pairs of endings. The values are those of the pair with the highest work of separation less the cost of its two cuts, which is the potential's less what the bare slabs gain in DFT. Band edges are those of the unstrained bulk crystals in HSE06, plus any spin–orbit shift from r²SCAN in VASP, lined up by the atoms' potentials in each slab's middle, and followed to the interface along any field there.", "check_against_measurements": {"summary": "The valence offsets were compared with published measurements on 103 pairs, whatever face was measured, and the conduction offsets on 40, many of them derived from measured gaps. They were 0.91 and 0.93 eV off (root mean square). Half of the valence offsets were within 0.38 eV, but 19 missed by over 1 eV, and the worst by 3.9 eV. Sorted afterwards, those with a face that is said to be made neutral by a partly filled plane, or with a warning of a field, did no better than predicting no change, and those with a gap of over 6 eV were about 1.2 eV off. The work and the dipole are unchecked. About a fifth of the library was added after this comparison: most of its magnets, ordered alloys and semimetals, every crystal of over 24 atoms, and those with Pr, Nd or a noble gas.", "properties": {"valence offset": {"bar": "missed, with a mean error in a change of 0.92 eV, against a bar of 0.35 and 1.76 for predicting no change", "least_change_taken_as_resolved": "0.95 eV"}, "conduction offset": {"bar": "missed, with a mean error in a change of 0.70 eV, against a bar of 0.35 and 1.42 for predicting no change", "least_change_taken_as_resolved": "0.95 eV"}}}, "known_limit": "Our DFT code often warns that a k-mesh, which is shifted off Γ, lacks the crystal's symmetry. For 107 bulk crystals with that warning, the HSE06 gaps were within 0.1 eV of VASP's. Its effect on the slabs is untested.", "warnings": ["This is the B form of Ta₂O₅, which is made under pressure, and not the form of usual films.", "Nothing tests how far the two crystals would react in time, or whether this interface could be grown. Other faces, endings or oxygen contents can give very different values."], "caution": "Some of these results are doubtful; see the notes after them.", "substrate": {"formula": "HfO2", "space_group": "Fm-3m", "lattice_lengths_A": [5.038, 5.038, 5.038], "face": "(110)", "cells_in_the_ending": 1, "outer_planes_before_relaxing": "HfO₂, HfO₂ at 1.8 Å", "on_the_relaxed_bare_face": "each element's outermost atom lies at a depth of 0.0 Å for O and 0.3 Å for Hf", "hse06_gap_eV": 5.43, "r2scan_rvv10_gap_without_spin_orbit_coupling_eV": 4.29, "spin_orbit_coupling_included": true, "bare_ionisation_energy_eV": 6.61, "bare_electron_affinity_eV": 1.18}, "film": {"formula": "Ta2O5", "space_group": "C2/c", "lattice_lengths_A": [12.798, 4.838, 5.511], "face": "(100)", "cells_in_the_ending": 1, "outer_planes_before_relaxing": "O₂, Ta₂ at 0.8 Å, O₂ at 1.2 Å, O₂ at 2.5 Å", "on_the_relaxed_bare_face": "each element's outermost atom lies at a depth of 0.0 Å for O and 0.7 Å for Ta", "note": "The lattice lengths are the unstrained crystal's, and the bare levels the strained film's.", "hse06_gap_eV": 4.69, "r2scan_rvv10_gap_without_spin_orbit_coupling_eV": 3.68, "spin_orbit_coupling_included": true, "bare_ionisation_energy_eV": 8.85, "bare_electron_affinity_eV": 4.16}, "fit": "2 cells of Ta₂O₅(100) on 3 of HfO₂(110), with [010] along [001], in 53.8 Å² and 183 atoms; the film is strained by +4.1% and −3.0% in the plane and −0.2% along its normal", "values": {"valence_offset_eV": -0.2, "conduction_offset_eV": -0.94, "work_of_separation_J_per_m2": 2.0, "shortest_distance_across_A": 1.99, "interface_dipole_eV": 2.04, "alignment": "staggered (type II), with the lower conduction edge in Ta₂O₅ and the higher valence edge in HfO₂"}, "standard_errors": {}, "definitions": {"valence_offset_eV": "The film's valence edge less the substrate's.", "conduction_offset_eV": "The film's conduction edge less the substrate's.", "work_of_separation_J_per_m2": "The energy to part the interface into two relaxed slabs, with the film still strained.", "shortest_distance_across_A": "The shortest distance between an atom of the substrate and one of the film.", "interface_dipole_eV": "How far joining raises the film's levels against the substrate's, from where a common vacuum level puts them."}, "search": ["the learned potential PET-MAD, with D3's dispersion, relaxed 32 placings, and has a work of separation of 1.93 J/m² for this one", "HfO₂ ends, before relaxing and in one cell of its face, in HfO₂, HfO₂ at 1.8 Å", "Ta₂O₅ ends, before relaxing and in one cell of its face, in O₂, Ta₂ at 0.8 Å, O₂ at 1.2 Å, O₂ at 2.5 Å"], "other_endings": [], "bonding": "shortest distance across 1.99 Å (Ta–O, the film's atom first); contacts within 1.17 times their covalent radii and 0.7 Å of both atoms' shortest: Ta–O 5.6 per nm² at 1.99–2.20 Å, O–Hf 7.4 per nm² at 2.08–2.24 Å", "structure": {"cell_A": [[0.0, 5.038, 0.0], [-10.687, 0.0, 0.0], [0.0, 0.0, 50.4]], "symbols": "Hf O O Hf O O Hf O O Hf O O Hf O O Hf O O Hf O O Hf O O Hf O O Hf O O Hf O O Hf O O Hf O O Hf O O Hf O O Hf O O Hf O O Hf O O Hf O O Hf O O Hf O O Hf O O Hf O O Hf O O Hf O O Hf O O Hf O O Hf O O Hf O O Hf O O Hf O O Hf O O Hf O O O O Ta Ta O O O O O O Ta Ta O O O O Ta Ta O O O O O O Ta Ta O O O O Ta Ta O O O O O O Ta Ta O O O O Ta Ta O O O O O O Ta Ta O O O O Ta Ta O O O O O O Ta Ta O O O O Ta Ta O O O O O O Ta Ta O O", "substrate_atoms": 99, "positions_from_the_learned_potential_A": [[-3.56, 5.03, 6.83], [-5.34, 1.21, 6.57], [-5.34, 3.82, 6.57], [-5.34, 2.52, 8.22], [-3.56, 3.76, 8.4], [-7.12, 1.26, 8.4], [-7.13, 0.0, 10.25], [-5.34, 1.26, 10.18], [-5.34, 3.78, 10.18], [-5.34, 2.52, 11.96], [-7.12, 3.78, 11.96], [-3.56, 1.26, 11.96], [-7.12, 0.0, 13.74], [-5.34, 1.26, 13.74], [-5.34, 3.78, 13.74], [-5.34, 2.52, 15.53], [-7.12, 3.78, 15.53], [-7.12, 1.26, 15.53], [-7.12, 0.0, 17.31], [-5.34, 1.26, 17.31], [-5.34, 3.78, 17.31], [-5.34, 2.52, 19.09], [-7.12, 3.78, 19.09], [-7.12, 1.26, 19.09], [-7.19, 5.0, 20.87], [-5.35, 1.26, 20.77], [-5.35, 3.8, 20.93], [-5.35, 2.49, 22.54], [-7.32, 3.6, 22.57], [-6.92, 1.09, 22.77], [-6.99, 4.8, 24.37], [-5.27, 1.03, 24.92], [-5.33, 3.62, 24.2], [-10.69, 5.03, 6.83], [-1.78, 1.21, 6.57], [-1.78, 3.82, 6.57], [-1.78, 2.52, 8.22], [-10.69, 3.76, 8.4], [-3.56, 1.26, 8.4], [-3.56, 0.0, 10.25], [-1.78, 1.26, 10.18], [-1.78, 3.78, 10.18], [-1.78, 2.52, 11.96], [-3.56, 3.78, 11.96], [-0.0, 1.26, 11.96], [-3.56, 0.0, 13.74], [-1.78, 1.26, 13.74], [-1.78, 3.78, 13.74], [-1.78, 2.52, 15.53], [-3.56, 3.78, 15.53], [-3.56, 1.26, 15.53], [-3.56, 0.0, 17.31], [-1.78, 1.26, 17.31], [-1.78, 3.78, 17.31], [-1.78, 2.52, 19.09], [-3.56, 3.78, 19.09], [-3.56, 1.26, 19.09], [-3.52, 5.03, 20.87], [-1.88, 1.39, 20.93], [-1.63, 3.89, 20.92], [-1.78, 2.3, 22.85], [-3.41, 3.62, 22.58], [-3.76, 1.11, 22.71], [-3.64, 4.8, 24.34], [-1.85, 0.9, 24.3], [-2.07, 3.42, 24.84], [-7.12, 5.03, 6.83], [-8.91, 1.21, 6.57], [-8.91, 3.82, 6.57], [-8.9, 2.52, 8.22], [-7.12, 3.76, 8.4], [-10.69, 1.26, 8.4], [-0.0, 0.0, 10.25], [-8.91, 1.26, 10.18], [-8.91, 3.78, 10.18], [-8.91, 2.52, 11.96], [0.0, 3.78, 11.96], [-7.12, 1.26, 11.96], [0.0, 0.0, 13.74], [-8.91, 1.26, 13.74], [-8.91, 3.78, 13.74], [-8.91, 2.52, 15.53], [0.0, 3.78, 15.53], [0.0, 1.26, 15.53], [0.0, 0.0, 17.31], [-8.91, 1.26, 17.31], [-8.91, 3.78, 17.31], [-8.91, 2.52, 19.09], [0.0, 3.78, 19.09], [0.0, 1.26, 19.09], [-10.67, 0.05, 20.78], [-8.81, 1.44, 21.01], [-9.0, 3.97, 20.77], [-8.85, 2.15, 23.0], [-10.6, 3.29, 23.31], [-0.04, 0.88, 22.66], [-0.19, 4.8, 24.59], [-8.95, 0.62, 24.32], [-8.06, 3.06, 24.96], [-1.74, 4.8, 43.83], [-4.42, 4.48, 43.83], [-3.21, 0.75, 43.08], [-5.89, 3.49, 43.08], [-4.72, 1.96, 43.19], [-2.05, 2.28, 43.19], [-5.81, 4.02, 41.26], [-3.14, 0.22, 41.27], [-3.91, 2.43, 39.9], [-6.58, 1.81, 39.9], [-5.43, 3.38, 39.52], [-2.76, 0.85, 39.52], [-1.87, 4.26, 38.74], [-4.53, 5.0, 38.74], [-5.55, 2.49, 37.6], [-2.89, 1.75, 37.6], [-1.99, 3.38, 36.82], [-4.65, 0.88, 36.81], [-3.49, 4.34, 36.43], [-6.16, 4.93, 36.44], [-4.26, 1.55, 35.08], [-1.62, 2.68, 35.08], [-2.39, 4.92, 33.72], [-5.07, 4.34, 33.71], [-3.9, 0.85, 33.33], [-6.58, 3.35, 33.34], [-5.67, 1.75, 32.56], [-2.99, 2.48, 32.55], [-4.02, 5.01, 31.38], [-6.7, 4.26, 31.36], [-5.78, 0.83, 30.56], [-3.12, 3.38, 30.59], [-1.97, 1.78, 30.24], [-4.64, 2.43, 30.24], [-2.69, 3.97, 28.83], [-5.4, 0.29, 28.79], [-6.28, 2.5, 27.2], [-3.57, 1.94, 27.06], [-2.4, 3.42, 27.02], [-5.23, 0.97, 26.95], [-3.93, 4.5, 26.4], [-1.24, 5.03, 26.55], [-7.08, 4.8, 43.83], [-9.76, 4.48, 43.83], [-8.56, 0.75, 43.08], [-0.54, 3.49, 43.08], [-10.07, 1.96, 43.19], [-7.4, 2.28, 43.19], [-0.46, 4.02, 41.26], [-8.48, 0.22, 41.27], [-9.25, 2.43, 39.9], [-1.24, 1.81, 39.9], [-0.08, 3.38, 39.52], [-8.1, 0.85, 39.52], [-7.21, 4.26, 38.74], [-9.87, 5.0, 38.74], [-0.21, 2.49, 37.6], [-8.23, 1.75, 37.6], [-7.33, 3.38, 36.82], [-9.99, 0.88, 36.81], [-8.84, 4.34, 36.43], [-0.82, 4.93, 36.44], [-9.6, 1.55, 35.08], [-6.96, 2.68, 35.08], [-7.74, 4.92, 33.72], [-10.41, 4.34, 33.71], [-9.24, 0.85, 33.33], [-1.24, 3.35, 33.34], [-0.33, 1.75, 32.56], [-8.34, 2.48, 32.55], [-9.36, 4.98, 31.45], [-1.37, 4.24, 31.45], [-0.48, 0.86, 30.78], [-8.46, 3.39, 30.55], [-7.3, 1.83, 30.23], [-9.97, 2.33, 30.21], [-8.18, 4.01, 28.8], [-0.07, 4.96, 29.16], [-0.8, 2.39, 27.36], [-8.87, 1.73, 27.4], [-8.0, 3.34, 26.93], [-10.49, 0.79, 27.56], [-9.66, 4.44, 26.43], [-6.9, 4.94, 26.45]], "relaxed_positions_A": [[-3.56, 5.03, 6.83], [-5.34, 1.21, 6.57], [-5.34, 3.82, 6.57], [-5.34, 2.52, 8.22], [-3.56, 3.76, 8.4], [-7.12, 1.26, 8.4], [-7.13, 0.0, 10.25], [-5.34, 1.26, 10.18], [-5.34, 3.78, 10.18], [-5.34, 2.52, 11.96], [-7.12, 3.78, 11.96], [-3.56, 1.26, 11.96], [-7.12, 0.0, 13.74], [-5.34, 1.26, 13.74], [-5.34, 3.78, 13.74], [-5.34, 2.52, 15.53], [-7.12, 3.78, 15.53], [-7.12, 1.26, 15.53], [-7.12, 0.0, 17.31], [-5.34, 1.26, 17.31], [-5.34, 3.78, 17.31], [-5.34, 2.52, 19.09], [-7.12, 3.78, 19.09], [-7.12, 1.26, 19.09], [-7.19, 5.01, 20.88], [-5.35, 1.29, 20.77], [-5.34, 3.83, 20.94], [-5.35, 2.49, 22.53], [-7.31, 3.59, 22.56], [-6.91, 1.08, 22.77], [-6.98, 4.8, 24.38], [-5.27, 1.02, 24.92], [-5.33, 3.61, 24.2], [-10.69, 5.03, 6.83], [-1.78, 1.21, 6.57], [-1.78, 3.82, 6.57], [-1.78, 2.52, 8.22], [-10.69, 3.76, 8.4], [-3.56, 1.26, 8.4], [-3.56, 0.0, 10.25], [-1.78, 1.26, 10.18], [-1.78, 3.78, 10.18], [-1.78, 2.52, 11.96], [-3.56, 3.78, 11.96], [0.0, 1.26, 11.96], [-3.56, 0.0, 13.74], [-1.78, 1.26, 13.74], [-1.78, 3.78, 13.74], [-1.78, 2.52, 15.53], [-3.56, 3.78, 15.53], [-3.56, 1.26, 15.53], [-3.56, 0.0, 17.31], [-1.78, 1.26, 17.31], [-1.78, 3.78, 17.31], [-1.78, 2.52, 19.09], [-3.56, 3.78, 19.09], [-3.56, 1.26, 19.09], [-3.51, 5.03, 20.88], [-1.87, 1.43, 20.94], [-1.66, 3.93, 20.88], [-1.78, 2.27, 22.9], [-3.4, 3.6, 22.57], [-3.77, 1.09, 22.72], [-3.64, 4.77, 24.34], [-1.85, 0.86, 24.31], [-2.08, 3.38, 24.84], [-7.12, 5.03, 6.83], [-8.91, 1.21, 6.57], [-8.91, 3.82, 6.57], [-8.9, 2.52, 8.22], [-7.12, 3.76, 8.4], [-10.69, 1.26, 8.4], [-0.0, 0.0, 10.25], [-8.91, 1.26, 10.18], [-8.91, 3.78, 10.18], [-8.91, 2.52, 11.96], [0.0, 3.78, 11.96], [-7.12, 1.26, 11.96], [0.0, 0.0, 13.74], [-8.91, 1.26, 13.74], [-8.91, 3.78, 13.74], [-8.91, 2.52, 15.53], [0.0, 3.78, 15.53], [0.0, 1.26, 15.53], [0.0, 0.0, 17.31], [-8.91, 1.26, 17.31], [-8.91, 3.78, 17.31], [-8.91, 2.52, 19.09], [0.0, 3.78, 19.09], [0.0, 1.26, 19.09], [-10.68, 0.06, 20.79], [-8.82, 1.46, 21.01], [-9.0, 3.99, 20.77], [-8.84, 2.15, 23.01], [-10.6, 3.28, 23.3], [-0.04, 0.88, 22.68], [-0.17, 4.79, 24.6], [-8.94, 0.6, 24.31], [-8.06, 3.04, 24.95], [-1.76, 4.78, 43.82], [-4.43, 4.47, 43.82], [-3.23, 0.74, 43.08], [-5.9, 3.47, 43.07], [-4.74, 1.94, 43.18], [-2.07, 2.27, 43.18], [-5.82, 4.0, 41.26], [-3.15, 0.2, 41.26], [-3.92, 2.41, 39.9], [-6.59, 1.79, 39.89], [-5.44, 3.36, 39.51], [-2.77, 0.84, 39.51], [-1.88, 4.25, 38.74], [-4.54, 4.99, 38.73], [-5.57, 2.47, 37.6], [-2.9, 1.73, 37.6], [-2.0, 3.36, 36.81], [-4.66, 0.86, 36.81], [-3.51, 4.33, 36.43], [-6.18, 4.91, 36.44], [-4.27, 1.54, 35.07], [-1.64, 2.66, 35.07], [-2.41, 4.91, 33.72], [-5.08, 4.33, 33.71], [-3.91, 0.84, 33.33], [-6.59, 3.33, 33.33], [-5.69, 1.73, 32.55], [-3.01, 2.47, 32.54], [-4.02, 4.99, 31.37], [-6.71, 4.24, 31.35], [-5.78, 0.81, 30.55], [-3.12, 3.37, 30.59], [-1.97, 1.77, 30.24], [-4.63, 2.41, 30.24], [-2.69, 3.96, 28.83], [-5.4, 0.25, 28.79], [-6.29, 2.47, 27.21], [-3.57, 1.93, 27.07], [-2.39, 3.4, 27.01], [-5.22, 0.93, 26.95], [-3.93, 4.48, 26.4], [-1.25, 5.0, 26.55], [-7.1, 4.78, 43.82], [-9.77, 4.47, 43.82], [-8.57, 0.74, 43.08], [-0.56, 3.47, 43.07], [-10.08, 1.94, 43.18], [-7.41, 2.27, 43.18], [-0.48, 4.0, 41.26], [-8.49, 0.2, 41.26], [-9.27, 2.41, 39.9], [-1.25, 1.79, 39.89], [-0.1, 3.36, 39.51], [-8.12, 0.84, 39.51], [-7.22, 4.25, 38.74], [-9.89, 4.99, 38.73], [-0.22, 2.47, 37.6], [-8.25, 1.73, 37.6], [-7.35, 3.36, 36.81], [-10.01, 0.86, 36.81], [-8.85, 4.33, 36.43], [-0.83, 4.91, 36.44], [-9.61, 1.54, 35.07], [-6.98, 2.66, 35.07], [-7.75, 4.91, 33.72], [-10.43, 4.33, 33.71], [-9.26, 0.84, 33.33], [-1.25, 3.33, 33.33], [-0.34, 1.73, 32.55], [-8.35, 2.47, 32.54], [-9.36, 4.96, 31.44], [-1.38, 4.21, 31.45], [-0.48, 0.84, 30.77], [-8.46, 3.38, 30.55], [-7.29, 1.82, 30.22], [-9.96, 2.3, 30.19], [-8.21, 4.0, 28.79], [-0.09, 4.91, 29.16], [-0.81, 2.35, 27.35], [-8.88, 1.71, 27.38], [-7.98, 3.31, 26.93], [-10.49, 0.75, 27.57], [-9.66, 4.41, 26.42], [-6.9, 4.92, 26.45]], "largest_force_eV_per_A": 0.021}, "notes_on_the_results": {"warnings": ["The joined cell has rearranged, moving an atom of O in HfO₂ by 1.2 Å, and another search could end elsewhere."]}, "run_times": ["structure search with the learned potential PET-MAD and D3 (183 atoms): 683 s on 16 vCPUs (AMD EPYC).", "r²SCAN+rVV10 potentials and edges of a bulk crystal in our DFT code, 2 runs (3 to 14 atoms): 7 to 9 s each on 16 vCPUs (Intel Xeon).", "HSE06 band edges of a bulk crystal in our DFT code, 2 runs (3 to 14 atoms): 8 to 10 s each on 16 vCPUs (AMD EPYC, Intel Xeon).", "r²SCAN+rVV10 relaxation of a slab in our DFT code, 3 runs (84 to 183 atoms): 47 to 838 s each on 16 vCPUs (AMD EPYC).", "r²SCAN+rVV10 single point of a slab in our DFT code, 3 runs (84 to 183 atoms): 27 to 171 s each on 16 vCPUs (AMD EPYC)."]}